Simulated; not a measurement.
{"property": "segregation of a dopant, solute or vacancy to a planar fault", "host": "SiC", "host_structure": "4H", "fault": "double Shockley stacking fault (6,2) on (0 0 0 1)", "guest": "Al on a site of Si, at a charge of −1", "series": ["Guests on sites of Si at the double Shockley stacking fault (6,2) on (0 0 0 1) in 4H-SiC"], "definition": "A segregation energy is that of the cell with the guest at a site, less that with it at the reference, 13.5 Å from the fault's middle. A negative one means that the fault binds the guest. The fault's numbers are Zhdanov's, counted towards the Si face. The cell has a uniform background of opposite charge, and no free carriers. The record is for this charge alone, which needn't be the stable one. The fault is polar: in r²SCAN an electron's potential energy steps by −0.258 eV across it, as the height rises towards the cation face. So a negative guest lies 0.258 eV higher anywhere below the fault, until free carriers screen the step. Its energies are shifted to count from the crystal on the other side, with the repeated cell's own field taken out. Every method takes r²SCAN's step, so they agree more than they otherwise would. The perfect crystal has two unlike sites, and the reference is the lower, which is hexagonal. Far from the fault the cubic one lies 0.007 eV higher in r²SCAN, and that much of such a site's energy isn't the fault's doing.", "method": "r²SCAN in VASP 6.6.1, with plane waves and PAW, in a fixed periodic cell of 288 sites, in which the faults lie 30 Å apart and the guest 10.7 Å from its images. The learned potential PET-MAD, which knows no charge, relaxed 24 starts, with the guest or its neighbours pushed off each site. r²SCAN relaxed every atom, from each ideal site, shaken and without symmetry. It took the PAW files C, Si and Al, and our own optimiser moved the atoms. Any Bader charges are critic2's, on VASP's grid, and any moments are within the PAW spheres. The plane waves had a cutoff of 500 eV, with Gaussian smearing of 0.01 eV, and energies are taken to zero width. The k-mesh was 2×2×1, shifted off Γ. Each final structure was run with and without spin, unless it had closed shells and a gap of over 0.4 eV, and the lower state kept. HSE06 and PBEsol repeated the main sites as single points on r²SCAN's structures, at 500 and 500 eV. The structures were scaled by 1.001 for PBEsol, which brings the pure host to that functional's own volume. HSE06 began from r²SCAN's spin, at the one k-point (¼, ¼, ¼) and with a coarser grid for the orbitals, and its energies add r²SCAN's change from those to its own mesh and grid. There is no spin–orbit coupling, and no vibration or temperature. Neighbours are listed out to 2.30 Å, or to 1.22 times the nearest one's distance if that is more. The clean fault's and the perfect crystal's values are from smaller cells, with their own meshes and cutoffs. VASP's warning BRMIX is harmless where it comes from starting a charged cell with neutral atoms' densities.", "known_errors": "No segregation energy has been checked against a measurement. Wider or longer cells moved ten guests' energies by 0.003 eV (3%) on average, and at most by 0.019. A search with about three times the starts, and harder shakes, changed one of 32 cases drawn at random by over 0.01 eV: an interstitial H, by 0.08. None of those guests had a lone pair. Any checks and tests that are quoted were made in another program, our DFT code, on like cells. On 33 cases in semiconductors, the two programs' segregation energies differed on average by 0.005 eV (2%) in r²SCAN and 0.004 (2%) in HSE06, and at most by 0.04 of 1.5 eV.", "segregation_energy_on_the_site_nearest_the_fault's_middle_eV": {"r2SCAN": 0.212, "HSE06": 0.214, "PBEsol": 0.215}, "agreement": "The methods agree on the sign. They span 0.003, or 1% of their mean size.", "lowest_site_near_the_fault": {"height_ang": 4.08, "segregation_energy_eV": {"r2SCAN": 0.074, "HSE06": 0.072, "PBEsol": 0.078}}, "sites": [{"height_ang": -0.95, "segregation_energy_eV": {"r2SCAN": 0.212, "HSE06": 0.214, "PBEsol": 0.215}, "r2SCAN": {"without_the_guest": {"stacking": "cubic", "neighbours_ang": "3 C at 1.883, 1 C at 1.888"}, "neighbours_ang": "3 C at 1.970, 1 C at 1.979", "move_off_the_site_ang": 0.0, "bader_charge_e": 2.3, "gap_on_a_mesh_that_misses_the_band_edges_eV": 2.22}}, {"height_ang": 1.57, "segregation_energy_eV": {"r2SCAN": 0.146, "HSE06": 0.147, "PBEsol": 0.15}, "r2SCAN": {"without_the_guest": {"stacking": "cubic", "neighbours_ang": "3 C at 1.883, 1 C at 1.888"}, "neighbours_ang": "3 C at 1.970, 1 C at 1.979", "move_off_the_site_ang": 0.0, "bader_charge_e": 2.3, "gap_on_a_mesh_that_misses_the_band_edges_eV": 2.3}}, {"height_ang": -3.46, "segregation_energy_eV": {"r2SCAN": 0.273}, "r2SCAN": {"without_the_guest": {"stacking": "cubic", "neighbours_ang": "3 C at 1.883, 1 C at 1.888"}, "neighbours_ang": "3 C at 1.970, 1 C at 1.978", "move_off_the_site_ang": 0.0, "bader_charge_e": 2.3, "gap_on_a_mesh_that_misses_the_band_edges_eV": 2.08}}, {"height_ang": 4.08, "segregation_energy_eV": {"r2SCAN": 0.074, "HSE06": 0.072, "PBEsol": 0.078}, "r2SCAN": {"without_the_guest": {"stacking": "cubic", "neighbours_ang": "4 C at 1.884"}, "neighbours_ang": "3 C at 1.969, 1 C at 1.979", "move_off_the_site_ang": 0.0, "bader_charge_e": 2.3, "gap_on_a_mesh_that_misses_the_band_edges_eV": 2.26}}, {"height_ang": -13.53, "role": "the reference", "stands_at_eV": 0.258, "r2SCAN": {"without_the_guest": {"stacking": "hexagonal", "neighbours_ang": "3 C at 1.885, 1 C at 1.892"}, "neighbours_ang": "3 C at 1.972, 1 C at 1.980", "move_off_the_site_ang": 0.0, "bader_charge_e": 2.3, "gap_on_a_mesh_that_misses_the_band_edges_eV": 1.86}}, {"height_ang": 14.15, "segregation_energy_eV": {"r2SCAN": 0.007}, "r2SCAN": {"without_the_guest": {"stacking": "cubic", "neighbours_ang": "4 C at 1.883"}, "neighbours_ang": "3 C at 1.972, 1 C at 1.982", "move_off_the_site_ang": 0.01, "bader_charge_e": 2.3, "gap_on_a_mesh_that_misses_the_band_edges_eV": 1.89}}], "clean_fault_r2SCAN": {"energy_mJ_per_m2": -1.0, "expansion_along_the_normal_ang": -0.014, "volume_for_each_site_ang3": 10.31}, "perfect_crystal_r2SCAN": {"space_group": "P6_3mc (186)", "unstrained_cell_to_which_the_indices_refer": {"a_ang": 3.076, "b_ang": 3.076, "c_ang": 10.071, "alpha": 90.0, "beta": 90.0, "gamma": 120.0}, "bulk_modulus_at_fixed_shape_and_sites_GPa": 228, "unstrained_gap_on_its_own_denser_mesh_eV": 2.61}, "structures_r2SCAN": {"about": "The atoms are those nearest the guest, in Å from it, with z along the fault's normal.", "cell_ang": [[9.228, -5.328, 0.0], [0.0, 10.655, 0.0], [-1.538, 0.888, 30.199]], "at_a_height_of_-0.95_ang": ["Al 0.000 0.000 0.000", "C 1.608 -0.929 -0.656", "C -1.608 -0.929 -0.656", "C 0.000 1.857 -0.656", "C 0.000 0.000 1.979", "Si -3.074 -0.015 -0.011", "Si -1.525 2.669 -0.011", "Si 1.525 2.670 -0.011", "Si 3.075 -0.014 -0.011", "Si -1.549 -2.656 -0.011", "Si 0.000 -1.763 2.520", "Si 1.550 -2.656 -0.011", "Si -1.549 -0.894 -2.502", "Si 0.000 1.788 -2.502", "Si 1.549 -0.894 -2.502", "Si 1.527 0.882 2.520", "Si -1.527 0.881 2.520"], "at_the_reference": ["Al 0.000 0.000 0.000", "C 0.000 1.857 -0.662", "C -1.608 -0.929 -0.662", "C 1.608 -0.929 -0.662", "C 0.000 0.000 1.980", "Si 0.000 1.763 2.520", "Si 1.524 2.671 -0.013", "Si 3.075 -0.016 -0.013", "Si -1.551 -2.655 -0.013", "Si 1.551 -2.655 -0.013", "Si 1.527 -0.882 2.520", "Si -3.075 -0.016 -0.013", "Si -1.524 2.671 -0.013", "Si -1.527 -0.882 2.520", "Si 0.000 1.788 -2.507", "Si 1.548 -0.894 -2.507", "Si -1.549 -0.894 -2.507"]}, "run_times": ["r²SCAN relaxation of the perfect crystal, in VASP (8 atoms): 614 s on 16 vCPUs (AMD EPYC).", "r²SCAN relaxation of a fault, with single points of it and of the perfect crystal, in VASP, 2 runs (24 to 40 atoms): 540 to 1,242 s each on 32 vCPUs (AMD EPYC).", "a search of a guest's sites and forms on the learned potential PET-MAD (288 atoms): 193 s on 16 vCPUs (AMD EPYC).", "r²SCAN runs of the wide cell without a guest, in VASP, 2 runs (288 atoms): 945 to 5,371 s each on 32 vCPUs (AMD EPYC, Intel Xeon).", "r²SCAN relaxation and single point of a guest at one site, in VASP, 6 runs (288 atoms): 2,835 to 6,540 s each on 32 vCPUs (AMD EPYC, Intel Xeon).", "HSE06 single points on r²SCAN's structures, in VASP, 4 runs (288 atoms): 2,514 to 3,767 s each on 32 vCPUs (AMD EPYC, Intel Xeon).", "PBEsol search for the perfect crystal's volume, in VASP (8 atoms): 41 s on 16 vCPUs (AMD EPYC).", "PBEsol single points on r²SCAN's structures, in VASP, 4 runs (288 atoms): 381 to 506 s each on 32 vCPUs (AMD EPYC, Intel Xeon)."]}